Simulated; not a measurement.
{"formula": "AuBr2", "space_group": "P-1", "property": "effective masses", "method": {"name": "r²SCAN+rVV10 without spin–orbit coupling or phonons, as the bare bands' conductivity masses, averaged over each edge's carriers at 300 K", "program": "The DFT code and BoltzTraP2 26.3.1", "known_error": "We have no test on the edges of a gap that may lie between d levels, whose masses depend strongly on the functional."}, "notes": ["A carrier's mass is the harmonic mean over directions.", "The distance to the next band is the least at one k-point, among the states within 0.1 eV of the edge.", "Coordinates of k are in the reciprocal axes of the conventional cell."], "caution": "Some of these results are doubtful; see the notes after them.", "values": {"electron_mass_mₑ": 1.3, "electron_masses_by_direction_mₑ": {"at 14° from [01−1]": 0.72, "at 15° from [011]": 1.4, "at 13° from the normal to the bc plane": 3.4}, "electron_density_of_states_mass_mₑ": 2.1, "effective_density_of_conduction_states_at_300_K_per_cm3": 7.9e+19, "conduction_bottom_at": "near k = (0.03, 0.42, 0.38)", "distance_to_the_next_conduction_band_eV": 0.03, "hole_mass_mₑ": 2.1, "hole_masses_by_direction_mₑ": {"at 19° from c": 1.4, "at 15° from the normal to the ac plane": 2.2, "at 26° from the normal to the bc plane": 4.1}, "hole_density_of_states_mass_mₑ": 3.2, "effective_density_of_valence_states_at_300_K_per_cm3": 1.4e+20, "valence_top_at": "near k = (0.19, 0.13, −0.11)", "distance_to_the_next_valence_band_eV": 0.08}, "structure": {"cell": {"a": 6.916, "b": 7.201, "c": 7.234, "alpha": 70.55, "beta": 92.26, "gamma": 92.49}, "sites": [["Au", "2i", 0.0034, 0.2314, 0.4814], ["Au", "2i", 0.2574, 0.8848, 0.942], ["Br", "2i", 0.1894, 0.5751, 0.2113], ["Br", "2i", 0.2249, 0.0741, 0.1641], ["Br", "2i", 0.2968, 0.6917, 0.7182], ["Br", "2i", 0.3151, 0.2003, 0.6571]], "relaxed_in": "r²SCAN+rVV10", "starting_structure": "a guess, made by putting other elements into another crystal's structure, and relaxing or resizing it with learned potentials"}, "ground_state": {"method": "r²SCAN+rVV10", "program": "dft", "energy_above_hull_meV_per_atom": 2, "magnetic_order": "none"}, "notes_on_the_results": {"notes": ["HSE06 puts the conduction bottom at zone-boundary point k = (0, 0.5, 0.5), so the electrons' masses may differ from these.", "The remaining notes are on the crystal's structure and ground state.", "Learned potentials relaxed some other structures of this formula and put them higher, and DFT didn't calculate them, so one may still be lower.", "In our tests on compounds of Rh, Ir, Pd, Pt or Au with oxygen or a halogen, so narrow a gap in r²SCAN+rVV10 was typically 45 to 65% narrower than HSE06's, which may itself be too wide."]}, "run_times": {"this_property": ["r²SCAN+rVV10 single point with band energies, 6 runs (12 atoms, 80 k-points): from 12 s (bands at 2 k-points) to 29 s (bands at 320 k-points) on 16 vCPUs (Intel Xeon), summing to 2.0 min.", "BoltzTraP2, band interpolation and Boltzmann transport (12 atoms, 5 bands, 577 irreducible k-points): 6 s on 4 vCPUs (Intel Xeon).", "Together these used 33 vCPU-minutes."]}}